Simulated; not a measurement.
{"formula": "CaSc3Pd4", "space_group": "P4/mmm", "property": "Bader charges", "method": {"name": "r²SCAN, with Bader's analysis of the density", "program": "our DFT code", "known_error": "In our tests on over 100 crystals, our DFT code's and VASP's mean charges of an element differed by 0.01 e in the median, and by about 0.3 e at most, in perchlorates, where our DFT code's match a calculation with all the electrons."}, "notes": ["A Bader charge is not an oxidation state: in a salt it's usually smaller, and in an alloy it also counts how the atoms share the space.", "Our own script averages the atoms' charges, and gives any maximum of the density on a bond between two like atoms of a non-metal or metalloid to those atoms.", "Electrons between the atoms, as in an electride, count as an atom's unless the density has a maximum there."], "values": {"mean_charges_e": {"Ca": 1.32, "Sc": 1.6, "Pd": -1.53}, "mean_basin_volumes_Å3": {"Ca": 14.1, "Sc": 10.8, "Pd": 26.0}}, "structure": {"cell": {"a": 3.325, "c": 13.632}, "sites": [["Ca", "1a", 0, 0, 0], ["Sc", "1b", 0, 0, 0.5], ["Sc", "2g", 0, 0, 0.2594], ["Pd", "2h", 0.5, 0.5, 0.1538], ["Pd", "2h", 0.5, 0.5, 0.3838]], "relaxed_in": "r²SCAN", "starting_structure": "a guess, made by putting other elements into another crystal's structure, and relaxing or resizing it with learned potentials"}, "ground_state": {"method": "r²SCAN", "program": "our DFT code", "energy_above_hull_meV_per_atom": 0, "magnetic_order": "none"}, "run_times": {"this_property": ["Our DFT code, r²SCAN single point with Bader charges (8 atoms, 576 k-points): 23 s on 4 vCPUs (AMD EPYC)."]}}